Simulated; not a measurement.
{"series": "Pairs of Si on a site of Al with a defect on a site of Al in wurtzite AlN, at the charge -2", "what_changes": "the partner", "about": "These values are gathered from the members' own records, and the series may have further members that aren't given here. A pair of members is compared in the methods that have both. The methods disagree on it if two put it in opposite orders, each by more than any stated margin, and it's otherwise too close to tell if one is within that margin. Signs are counted likewise. A percentage is null where the mean size is within the margin. Agreement between methods doesn't show that they're right.", "quantities": [{"quantity": "the relaxation volume with the Fermi level tied to the valence band's edge, in Å³", "methods_and_checks": ["Plane-wave PAW DFT, from supercells' stresses, with each method on its own lattice. Against measurements, and as a share of their mean size, HSE06 missed the volumes of 12 dopants in Si, Ge, GaAs and diamond by 20% on average, the pressure shifts of 16 levels in Si, Ge, GaAs and InP by 19%, and the traceless dipoles of 6 defects in Si and diamond by 26%, with every clear sign right. Most of those levels' shifts are largely the band's own. No other host was checked, and so no oxide or nitride."], "members": [{"member": "Ge on a site of Al", "HSE06": 11.6, "DD-r²SCAN": 11.6, "r²SCAN": 11.7}, {"member": "a vacancy of Al", "HSE06": 1.9, "DD-r²SCAN": 1.8, "r²SCAN": 1.5}], "agreement": {"margin": 0.7, "all methods": {"on_each_member's_sign": {"agree": 2, "disagree": 0}, "on_each_pair's_order": {"agree": 1, "disagree": 0}}, "DD-r²SCAN against HSE06": {"on_each_member's_sign": {"agree": 2, "disagree": 0}, "on_each_pair's_order": {"agree": 1, "disagree": 0}, "mean_difference": -0.05, "mean_absolute_difference_as_percent_of_the_mean_size": 0.7, "mean_absolute_difference_in_changes_between_members_as_percent_of_their_mean_size": 1.0}, "r²SCAN against HSE06": {"on_each_member's_sign": {"agree": 2, "disagree": 0}, "on_each_pair's_order": {"agree": 1, "disagree": 0}, "mean_difference": -0.15, "mean_absolute_difference_as_percent_of_the_mean_size": 3.7, "mean_absolute_difference_in_changes_between_members_as_percent_of_their_mean_size": 5.2}}}]}